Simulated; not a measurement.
{"subject": "a clean grain boundary", "material": "Si (diamond)", "boundary": "Σ9 (221)[1-10] symmetric tilt boundary", "method": "Plane-wave PAW DFT in our DFT code, at 0 K, without vibrations or spin–orbit coupling. The cell is a periodic bicrystal of 68 atoms, with two equivalent boundaries about 16 Å apart. r²SCAN relaxed its atoms (to 0.01 eV/Å, from a shaken start in place of the program's test for saddles) and its third vector, with the other two held at r²SCAN's bulk lattice. The boundary's energy is the bicrystal's excess over the perfect crystal, on the same k-points in the plane. The work of separation is the energy to part one boundary into two faces in 2 times its repeat, so it has no plastic work and no larger reconstruction. The faces are as the cut leaves them, and may keep part of the boundary. They may also be rough, or rebuild within that repeat as they relax. r²SCAN relaxed the faces on a coarser mesh, and their energy is on one as fine as the bicrystal's. Wherever its k-points in the plane aren't the bicrystal's, the work counts from a further single point of the bicrystal on them. The values in HSE06 and PBEsol are single points on r²SCAN's structures, scaled evenly to each method's own bulk volume. The bicrystal's mesh has 10 k-points (6 in HSE06), a Gaussian smearing of 0.01 eV is extrapolated to none, and the smooth cutoff's middle is 450 eV in r²SCAN, 300 eV in HSE06 and 450 eV in PBEsol. The search for lower electronic states was on for these energies.", "search": "Potentials only proposed the structures. 747 trials, many with annealing, varied the grains' slide and the boundary's number of atoms, in repeats of up to 3 coincidence cells. Most ran on Tersoff's and Kumagai's potentials for silicon, scaled to this lattice, and the learned potential PET-MAD ranked the best. The first two searches, which were independent, ended on the same energy. No other form came close on the potential, and r²SCAN relaxed this one. The cut is the weakest that the potential found in 638 trials, in the boundary's own repeat and a larger one. It tried flat and wavy cuts, and others from annealing which side each atom goes to, on a fitted count of broken bonds.", "lab_check": "Our energies of semiconductors' boundaries have no lab check, as we found no usable measurement in Si or Ge.", "our_tests": "These are of samples from all our crystals. Of 62 boundaries searched again, about three times as long and from other seeds, 4 fell by 3 to 5% in energy and no other by over 1%. In 30, grains 1.7 times as thick changed the energy by 1.3% on average (at most 6.5%), and the excess volume by 0.03 Å (10% of its mean). Relaxing 13 again, with no symmetry and the program's own tolerances and test for saddles, left 12 within 0.5%, while one grain of the other transformed. On six, VASP's r²SCAN was within 3% of our DFT code's in the work of separation, and in the energy within 4%, or 0.003 J/m² for a twin of 0.02.", "doubts": ["Its work of separation is an upper bound, as a larger repeat or a further search may find a weaker cut."], "geometry": {"relation": "The upper grain is the lower one turned by 180° about the boundary's normal.", "disorientation_deg": 38.9, "lower_grain's_directions": {"x": "[1-10]", "y": "[11-4]"}, "r²SCAN_lattice_constants_A": [5.444, 5.444, 5.444], "in_series": ["symmetric tilt about [1-10], at 141.1° (the tilt angle, which is 0° on (001))", "the misorientation of the (114) twin, on other planes through [1-10], at 90° (the plane's inclination to (114))"]}, "boundary_energy_J_m2": {"r²SCAN": 0.226, "HSE06": 0.212, "PBEsol": 0.182}, "work_of_separation_J_m2": {"r²SCAN": 3.17, "HSE06": 3.23, "PBEsol": 3.04}, "agreement": "The methods agree on the sign of the boundary's energy, and span 19% of r²SCAN's value. The methods agree on the sign of the work of separation, and span 6% of r²SCAN's value.", "in_the_RPA": {"method": "The RPA on r²SCAN's orbitals, structure and lattice, with a screening cutoff of 400 eV, beside r²SCAN on the same coarse mesh. Its convergence wasn't tested.", "mesh": [3, 1, 1], "boundary_energy_J_m2": {"RPA": 0.255, "r²SCAN": 0.217}}, "r²SCAN_plain_faces": {"about": "r²SCAN relaxed the perfect crystal's slab, 14 Å thick or more and in its smallest repeat, at the flat cut on this plane that the potential found weakest. Where the grains' planes differ, it's the mean of their two slabs. The work to those faces is the work of that cleaving less the boundary's energy.", "work_of_cleaving_the_perfect_crystal_J_m2": 3.39, "work_of_separation_to_those_faces_J_m2": 3.16}, "r²SCAN_form": {"about": "A bond joins atoms within 2.95 Å. An atom is disturbed if its nearest shells, of twelve or more atoms, lie, as a root mean square, over a tenth of the shortest bond from their places in either grain. A hole's radius is the distance from its middle to the nearest nucleus. Counts are for one boundary.", "excess_volume_A3_per_A2": 0.08, "repeat_in_coincidence_cells": 1, "repeat's_area_A2": 44.5, "the_boundary's_plane_is": "a glide plane", "disturbed_atoms_per_nm2": 36.0, "net_bonds_missing_per_nm2": 0.0, "bonds_cut_in_separation_per_nm2": 11.2, "shortest_distances_A": {"bicrystal": {"Si–Si": 2.31}, "bulk": {"Si–Si": 2.36}}, "roomiest_hole's_radius_A": {"bicrystal": 2.63, "bulk": 2.36}}, "r²SCAN_sites": {"about": "The 9 most disturbed of the boundary's unlike sites, and then the bulk's.", "columns": ["element", "height_over_the_boundary_A", "in_each_repeat", "bonds", "shortest_bond_A", "mean_bond_A", "voronoi_volume_A3", "bader_charge_e"], "rows": [["Si", 0.26, 2, 4, 2.32, 2.36, 20.3, -0.02], ["Si", 1.24, 2, 4, 2.34, 2.34, 20.2, -0.02], ["Si", 0.68, 2, 4, 2.35, 2.36, 20.8, -0.02], ["Si", 2.1, 2, 4, 2.35, 2.36, 21.4, -0.04], ["Si", 2.7, 2, 4, 2.31, 2.34, 19.4, -0.03], ["Si", 3.33, 2, 4, 2.36, 2.37, 20.6, 0.03], ["Si", 1.65, 2, 4, 2.32, 2.34, 20.0, 0.05], ["Si", 2.91, 2, 4, 2.36, 2.36, 20.5, 0.03], ["Si", 4.92, 2, 4, 2.31, 2.34, 19.7, 0.02], ["Si", "bulk", null, 4, 2.36, 2.36, 20.2, 0.0]]}, "band_edges_eV": {"about": "The bicrystal's levels are of its sampled k-points alone, which can miss their extremes by tenths of an eV, and a level within about 0.05 eV of an edge can't be told from it. The grains' edges are the perfect crystal's, aligned by the potentials at the atoms in their middles, and where the grains differ, the edge nearer to midgap is taken, and their offset alone narrows the cell's gap. A level beyond its edge, or a gap wider than the crystal's, comes from that sampling or the thin grains, and means only that no level was found in the gap there.", "r²SCAN": {"gap": 0.94, "the_perfect_crystal's_gap": 0.8, "highest_filled_level_over_the_valence_edge": -0.06, "lowest_empty_level_over_the_conduction_edge": 0.08}, "HSE06": {"gap": 1.3, "the_perfect_crystal's_gap": 1.14, "highest_filled_level_over_the_valence_edge": -0.06, "lowest_empty_level_over_the_conduction_edge": 0.1}, "PBEsol": {"gap": 0.61, "the_perfect_crystal's_gap": 0.5, "highest_filled_level_over_the_valence_edge": -0.06, "lowest_empty_level_over_the_conduction_edge": 0.06}}, "r²SCAN_structure": {"about": "The relaxed bicrystal, in Cartesian Å. One boundary lies at z = 15.50, and the other at about 0.", "cell": [[3.85, 0.0, 0.0], [0.0, 11.549, 0.0], [0.0, 0.0, 31.003]], "atoms": ["Si 2.89 6.93 0.26", "Si 0.96 5.62 0.68", "Si 0.96 10.05 1.24", "Si 2.89 8.79 1.65", "Si 2.89 1.53 2.10", "Si 0.96 0.33 2.70", "Si 0.96 4.83 2.91", "Si 2.89 3.54 3.33", "Si 2.89 8.04 3.89", "Si 0.96 6.74 4.31", "Si 0.96 11.22 4.92", "Si 2.89 9.94 5.31", "Si 2.89 2.89 5.63", "Si 0.96 1.63 6.20", "Si 0.96 6.09 6.59", "Si 2.89 4.79 7.03", "Si 2.89 9.30 7.55", "Si 0.96 8.02 7.95", "Si 0.96 0.98 8.48", "Si 2.89 11.23 8.91", "Si 2.89 4.14 9.31", "Si 0.96 2.89 9.87", "Si 0.96 7.39 10.19", "Si 2.89 6.11 10.58", "Si 2.89 10.58 11.19", "Si 0.96 9.28 11.61", "Si 0.96 2.23 12.17", "Si 2.89 0.94 12.60", "Si 2.89 5.45 12.80", "Si 0.96 4.24 13.41", "Si 0.96 8.53 13.85", "Si 2.89 7.27 14.26", "Si 2.89 0.15 14.82", "Si 0.96 10.39 15.24", "Si 0.96 4.62 15.76", "Si 2.89 5.93 16.18", "Si 2.89 1.50 16.74", "Si 0.96 2.76 17.15", "Si 0.96 10.02 17.60", "Si 2.89 11.22 18.20", "Si 2.89 6.72 18.41", "Si 0.96 8.01 18.83", "Si 0.96 3.50 19.40", "Si 2.89 4.81 19.81", "Si 2.89 0.33 20.42", "Si 0.96 1.61 20.81", "Si 0.96 8.66 21.14", "Si 2.89 9.92 21.70", "Si 2.89 5.46 22.09", "Si 0.96 6.76 22.53", "Si 0.96 2.25 23.05", "Si 2.89 3.53 23.45", "Si 2.89 10.57 23.98", "Si 0.96 0.31 24.42", "Si 0.96 7.41 24.81", "Si 2.89 8.66 25.37", "Si 2.89 4.16 25.70", "Si 0.96 5.44 26.08", "Si 0.96 0.97 26.69", "Si 2.89 2.27 27.11", "Si 2.89 9.32 27.67", "Si 0.96 10.61 28.10", "Si 0.96 6.10 28.30", "Si 2.89 7.31 28.91", "Si 2.89 3.01 29.35", "Si 0.96 4.27 29.76", "Si 0.96 11.39 30.32", "Si 2.89 1.16 30.74"]}, "notes_on_the_results": {"doubts": ["In r²SCAN, HSE06 and PBEsol the cleaved cell is spin-polarised."]}, "run_times": ["search for the boundary's low forms, on Tersoff's potential for silicon (in LAMMPS) and the learned potential PET-MAD: 481 s on 16 vCPUs (AMD EPYC).", "search for the boundary's low forms, on Kumagai's potential for silicon (in LAMMPS) and the learned potential PET-MAD: 476 s on 16 vCPUs (AMD EPYC).", "r²SCAN relaxation of the bulk, in our DFT code (2 atoms): 4 s on 16 vCPUs (AMD EPYC).", "r²SCAN relaxation of one form of the boundary, with single points of it and of the perfect crystal, in our DFT code (68 atoms): 31 s on 16 vCPUs (AMD EPYC).", "search for the boundary's lowest vacancy and self-interstitial, on the search's potentials (204 atoms): 88 s on 16 vCPUs (AMD EPYC).", "r²SCAN relaxation of the boundary's supercell, in our DFT code, 2 runs (204 atoms): 20 to 29 s each on 16 vCPUs (AMD EPYC).", "search for the weakest cut, on the learned potential PET-MAD, 2 runs (68 to 136 atoms): 72 to 138 s each on 16 vCPUs (AMD EPYC).", "r²SCAN relaxation and single point of the cleaved cell, in our DFT code, 2 runs (68 atoms): 135 to 483 s each on 16 vCPUs (AMD EPYC).", "r²SCAN single points of the bicrystal and the perfect crystal, in our DFT code (68 atoms): 71 s on 16 vCPUs (AMD EPYC).", "search for the weakest cut, by annealing on broken bonds and then on the learned potential PET-MAD, 2 runs (68 to 136 atoms): 104 to 428 s each on 16 vCPUs (AMD EPYC).", "r²SCAN relaxation and single point of the cleaved cell, in our DFT code (136 atoms): 66 s on one H100.", "r²SCAN single point of the bicrystal, on the k-points of its wider cleaved cell, in our DFT code (68 atoms): 11 s on one H100.", "HSE06 relaxation of the bulk, in our DFT code (2 atoms): 17 s on 16 vCPUs (AMD EPYC).", "HSE06 single points of the bicrystal and the perfect crystal, in our DFT code (68 atoms): 19 s on one H200.", "HSE06 single point of the cleaved cell, in our DFT code (136 atoms): 35 s on one H100.", "HSE06 single point of the bicrystal, on the k-points of its wider cleaved cell, in our DFT code (68 atoms): 17 s on one H100.", "PBEsol relaxation of the bulk, in our DFT code (2 atoms): 4 s on 16 vCPUs (AMD EPYC).", "PBEsol single points of the bicrystal and the perfect crystal, in our DFT code (68 atoms): 34 s on 16 vCPUs (AMD EPYC).", "PBEsol single point of the cleaved cell, in our DFT code (136 atoms): 16 s on one H100.", "PBEsol single point of the bicrystal, on the k-points of its wider cleaved cell, in our DFT code (68 atoms): 11 s on one H100.", "search for the perfect crystal's weakest flat cut, on the learned potential PET-MAD (32 atoms): 21 s on 8 vCPUs (Intel Xeon).", "r²SCAN relaxation and single point of the cleaved cell, in our DFT code (32 atoms): 488 s on 8 vCPUs (Intel Xeon).", "r²SCAN and RPA single points of the bicrystal and the perfect crystal, in our DFT code (68 atoms): 114 s on one H100."]}